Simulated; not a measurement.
{"formula": "Ta9NbO25", "space_group": "I-4", "property": "Raman spectrum", "method": {"name": "harmonic modes at Γ, from force constants, Born charges and Raman tensors by perturbation theory in r²SCAN, with Placzek's formula for a powder's areas at 532 nm and 300 K, off resonance", "program": "The DFT code, with our own scripts for the modes, their symmetries and their areas", "known_error": "In our tests on 40 insulators, half of 110 measured Raman lines were met within 1.4%, and nine in ten within 7%; the line of largest area was the one that is measured strongest in 8 of 10 crystals (whose spectra we took from memory), and no efficiency was set against a measured one."}, "notes": ["Strongest means of largest area. Widths aren't calculated, and a narrow line may stand taller.", "Only a few kinds of bond are examined in naming a mode's motion, so it may also stretch others.", "Polar modes are given at their transverse frequencies, with only the Raman area that is scattered within about 15 cm⁻¹ of those. Their longitudinal and oblique waves scatter at other frequencies, and are left out of the lines, the total and the shares.", "Stability away from Γ wasn't calculated.", "The values leave out spin–orbit coupling.", "The remaining notes are on the crystal's structure and ground state.", "In a wide-gap oxide of Ti, V, Nb, Ta, Mo or W, the gap in r²SCAN is typically 0 to 15% below the measured edge of absorption, by our tests."], "values": {"lines_allowed_by_symmetry": 76, "strongest_line_cm-1": 102, "strongest_line_percent_of_area": 15, "strongest_line_efficiency_1e-9_per_cm_per_sr": 250, "total_efficiency_1e-9_per_cm_per_sr": 1700, "lines": [{"frequency_cm-1": 36, "symmetry": "B", "area_percent_of_strongest": null, "kinetic_energy_and_motion": "Ta 93%"}, {"frequency_cm-1": 58, "symmetry": "A", "area_percent_of_strongest": "<1", "kinetic_energy_and_motion": "Ta 91%"}, {"frequency_cm-1": 59, "symmetry": "E", "area_percent_of_strongest": 7, "kinetic_energy_and_motion": "Ta 92%"}, {"frequency_cm-1": 79, "symmetry": "A", "area_percent_of_strongest": 45, "kinetic_energy_and_motion": "Ta 91%"}, {"frequency_cm-1": 82, "symmetry": "B", "area_percent_of_strongest": 12, "kinetic_energy_and_motion": "Ta 81%"}, {"frequency_cm-1": 83, "symmetry": "E", "area_percent_of_strongest": "<1", "kinetic_energy_and_motion": "Ta 84%"}, {"frequency_cm-1": 93, "symmetry": "B", "area_percent_of_strongest": "<1", "kinetic_energy_and_motion": "Ta 78%"}, {"frequency_cm-1": 100, "symmetry": "A", "area_percent_of_strongest": "<1", "kinetic_energy_and_motion": "Ta 94%"}, {"frequency_cm-1": 102, "symmetry": "E", "area_percent_of_strongest": 100, "kinetic_energy_and_motion": "Ta 95%"}, {"frequency_cm-1": 103, "symmetry": "B", "area_percent_of_strongest": 1, "kinetic_energy_and_motion": "Nb 49%, Ta 32%, O 19%"}, {"frequency_cm-1": 115, "symmetry": "A", "area_percent_of_strongest": 3, "kinetic_energy_and_motion": "O 90%"}, {"frequency_cm-1": 132, "symmetry": "E", "area_percent_of_strongest": "<1", "kinetic_energy_and_motion": "O 52%, Ta 45%"}, {"frequency_cm-1": 149, "symmetry": "A", "area_percent_of_strongest": "<1", "kinetic_energy_and_motion": "Ta 80%, O 20%"}, {"frequency_cm-1": 152, "symmetry": "B", "area_percent_of_strongest": 1, "kinetic_energy_and_motion": "Ta 78%, O 21%"}, {"frequency_cm-1": 161, "symmetry": "E", "area_percent_of_strongest": 2, "kinetic_energy_and_motion": "O 44%, Nb 44%"}, {"frequency_cm-1": 162, "symmetry": "B", "area_percent_of_strongest": 2, "kinetic_energy_and_motion": "Ta 59%, O 41%"}, {"frequency_cm-1": 171, "symmetry": "E", "area_percent_of_strongest": "<1", "kinetic_energy_and_motion": "Ta 51%, O 48%"}, {"frequency_cm-1": 177, "symmetry": "B", "area_percent_of_strongest": "<1", "kinetic_energy_and_motion": "O 81%, Ta 17%"}, {"frequency_cm-1": 177, "symmetry": "A", "area_percent_of_strongest": 16, "kinetic_energy_and_motion": "O 68%, Ta 32%"}, {"frequency_cm-1": 180, "symmetry": "A", "area_percent_of_strongest": 20, "kinetic_energy_and_motion": "Ta 54%, O 46%"}, {"frequency_cm-1": 192, "symmetry": "E", "area_percent_of_strongest": "<1", "kinetic_energy_and_motion": "O 73%, Ta 26%"}, {"frequency_cm-1": 196, "symmetry": "B", "area_percent_of_strongest": 2, "kinetic_energy_and_motion": "O 75%, Ta 23%"}, {"frequency_cm-1": 202, "symmetry": "E", "area_percent_of_strongest": 4, "kinetic_energy_and_motion": "O 91%"}, {"frequency_cm-1": 221, "symmetry": "E", "area_percent_of_strongest": 6, "kinetic_energy_and_motion": "O 56%, Ta 41%"}, {"frequency_cm-1": 226, "symmetry": "B", "area_percent_of_strongest": 11, "kinetic_energy_and_motion": "Ta 53%, O 46%"}, {"frequency_cm-1": 231, "symmetry": "E", "area_percent_of_strongest": 11, "kinetic_energy_and_motion": "O 70%, Ta 28%"}, {"frequency_cm-1": 234, "symmetry": "B", "area_percent_of_strongest": 4, "kinetic_energy_and_motion": "O 85%"}, {"frequency_cm-1": 237, "symmetry": "A", "area_percent_of_strongest": 3, "kinetic_energy_and_motion": "O 67%, Ta 33%"}, {"frequency_cm-1": 242, "symmetry": "A", "area_percent_of_strongest": 4, "kinetic_energy_and_motion": "O 64%, Ta 36%"}, {"frequency_cm-1": 249, "symmetry": "E", "area_percent_of_strongest": "<1", "kinetic_energy_and_motion": "O 58%, Ta 41%"}, {"frequency_cm-1": 250, "symmetry": "B", "area_percent_of_strongest": 6, "kinetic_energy_and_motion": "O 89%"}, {"frequency_cm-1": 252, "symmetry": "A", "area_percent_of_strongest": 15, "kinetic_energy_and_motion": "O 85%, Ta 15%"}, {"frequency_cm-1": 260, "symmetry": "B", "area_percent_of_strongest": 9, "kinetic_energy_and_motion": "O 78%, Ta 22%"}, {"frequency_cm-1": 261, "symmetry": "E", "area_percent_of_strongest": 1, "kinetic_energy_and_motion": "O 55%, Ta 45%"}, {"frequency_cm-1": 268, "symmetry": "B", "area_percent_of_strongest": 6, "kinetic_energy_and_motion": "O 90%"}, {"frequency_cm-1": 269, "symmetry": "E", "area_percent_of_strongest": 11, "kinetic_energy_and_motion": "O 96%"}, {"frequency_cm-1": 274, "symmetry": "A", "area_percent_of_strongest": 24, "kinetic_energy_and_motion": "O 94%"}, {"frequency_cm-1": 277, "symmetry": "A", "area_percent_of_strongest": 16, "kinetic_energy_and_motion": "O 95%"}, {"frequency_cm-1": 282, "symmetry": "E", "area_percent_of_strongest": 16, "kinetic_energy_and_motion": "O 97%"}, {"frequency_cm-1": 288, "symmetry": "A", "area_percent_of_strongest": "<1", "kinetic_energy_and_motion": "O 98%"}, {"frequency_cm-1": 296, "symmetry": "B", "area_percent_of_strongest": 3, "kinetic_energy_and_motion": "O 95%"}, {"frequency_cm-1": 302, "symmetry": "E", "area_percent_of_strongest": "<1", "kinetic_energy_and_motion": "O 93%"}, {"frequency_cm-1": 319, "symmetry": "E", "area_percent_of_strongest": "<1", "kinetic_energy_and_motion": "O 94%"}, {"frequency_cm-1": 343, "symmetry": "A", "area_percent_of_strongest": 4, "kinetic_energy_and_motion": "O 98%"}, {"frequency_cm-1": 355, "symmetry": "E", "area_percent_of_strongest": "<1", "kinetic_energy_and_motion": "O 96%"}, {"frequency_cm-1": 355, "symmetry": "A", "area_percent_of_strongest": 13, "kinetic_energy_and_motion": "O 91%"}, {"frequency_cm-1": 362, "symmetry": "B", "area_percent_of_strongest": "<1", "kinetic_energy_and_motion": "O 92%"}, {"frequency_cm-1": 399, "symmetry": "B", "area_percent_of_strongest": "<1", "kinetic_energy_and_motion": "O 87%"}, {"frequency_cm-1": 400, "symmetry": "B", "area_percent_of_strongest": 1, "kinetic_energy_and_motion": "O 96%"}, {"frequency_cm-1": 410, "symmetry": "A", "area_percent_of_strongest": 4, "kinetic_energy_and_motion": "O 92%"}, {"frequency_cm-1": 410, "symmetry": "E", "area_percent_of_strongest": "<1", "kinetic_energy_and_motion": "O 91%"}, {"frequency_cm-1": 442, "symmetry": "B", "area_percent_of_strongest": 5, "kinetic_energy_and_motion": "O 90%"}, {"frequency_cm-1": 447, "symmetry": "A", "area_percent_of_strongest": 8, "kinetic_energy_and_motion": "O 87%"}, {"frequency_cm-1": 449, "symmetry": "E", "area_percent_of_strongest": "<1", "kinetic_energy_and_motion": "O 80%"}, {"frequency_cm-1": 466, "symmetry": "E", "area_percent_of_strongest": "<1", "kinetic_energy_and_motion": "O 94%"}, {"frequency_cm-1": 474, "symmetry": "A", "area_percent_of_strongest": 13, "kinetic_energy_and_motion": "O 96%"}, {"frequency_cm-1": 482, "symmetry": "B", "area_percent_of_strongest": 3, "kinetic_energy_and_motion": "O 94%"}, {"frequency_cm-1": 512, "symmetry": "E", "area_percent_of_strongest": 4, "kinetic_energy_and_motion": "O 97%; stretches Ta–O"}, {"frequency_cm-1": 524, "symmetry": "B", "area_percent_of_strongest": "<1", "kinetic_energy_and_motion": "O 97%; stretches Ta–O"}, {"frequency_cm-1": 526, "symmetry": "A", "area_percent_of_strongest": "<1", "kinetic_energy_and_motion": "O 97%; stretches Ta–O"}, {"frequency_cm-1": 549, "symmetry": "B", "area_percent_of_strongest": "<1", "kinetic_energy_and_motion": "O 99%; stretches Ta–O"}, {"frequency_cm-1": 649, "symmetry": "A", "area_percent_of_strongest": 63, "kinetic_energy_and_motion": "O 95%; stretches Ta–O"}, {"frequency_cm-1": 650, "symmetry": "B", "area_percent_of_strongest": 2, "kinetic_energy_and_motion": "O 97%; stretches Ta–O"}, {"frequency_cm-1": 654, "symmetry": "A", "area_percent_of_strongest": 1, "kinetic_energy_and_motion": "O 99%; stretches Ta–O"}, {"frequency_cm-1": 655, "symmetry": "E", "area_percent_of_strongest": 51, "kinetic_energy_and_motion": "O 94%; stretches Ta–O"}, {"frequency_cm-1": 665, "symmetry": "E", "area_percent_of_strongest": 55, "kinetic_energy_and_motion": "O 96%; stretches Ta–O"}, {"frequency_cm-1": 669, "symmetry": "B", "area_percent_of_strongest": 5, "kinetic_energy_and_motion": "O 90%; stretches Ta–O"}, {"frequency_cm-1": 709, "symmetry": "E", "area_percent_of_strongest": "<1", "kinetic_energy_and_motion": "O 90%; stretches Ta–O"}, {"frequency_cm-1": 713, "symmetry": "B", "area_percent_of_strongest": 7, "kinetic_energy_and_motion": "O 95%; stretches Ta–O"}, {"frequency_cm-1": 835, "symmetry": "E", "area_percent_of_strongest": "<1", "kinetic_energy_and_motion": "O 94%; stretches Ta–O"}, {"frequency_cm-1": 895, "symmetry": "B", "area_percent_of_strongest": "<1", "kinetic_energy_and_motion": "O 97%; stretches Ta–O"}, {"frequency_cm-1": 913, "symmetry": "A", "area_percent_of_strongest": 36, "kinetic_energy_and_motion": "O 98%; stretches Ta–O"}, {"frequency_cm-1": 949, "symmetry": "A", "area_percent_of_strongest": 4, "kinetic_energy_and_motion": "O 99%; stretches Ta–O"}, {"frequency_cm-1": 996, "symmetry": "B", "area_percent_of_strongest": 12, "kinetic_energy_and_motion": "O 96%; stretches Ta–O"}, {"frequency_cm-1": 1011, "symmetry": "E", "area_percent_of_strongest": "<1", "kinetic_energy_and_motion": "O 96%; stretches Ta–O"}, {"frequency_cm-1": 1021, "symmetry": "A", "area_percent_of_strongest": 18, "kinetic_energy_and_motion": "O 97%; stretches Ta–O"}], "optical_modes_by_where_symmetry_allows_them": {"Raman": "24A", "Raman and infrared": "26B + 26E"}, "mean_electronic_permittivity": 4.66}, "structure": {"cell": {"a": 15.835, "c": 3.821}, "sites": [["Ta", "2a", 0, 0, 0], ["Ta", "8g", 0.1008, 0.22, 0.0051], ["Ta", "8g", 0.1207, 0.6795, 0.9912], ["Nb", "2c", 0, 0.5, 0.25], ["O", "2b", 0, 0, 0.5], ["O", "8g", 0.0129, 0.7217, 0.9999], ["O", "8g", 0.0507, 0.1157, 0.0031], ["O", "8g", 0.0598, 0.4221, 0.5085], ["O", "8g", 0.1124, 0.2517, 0.5048], ["O", "8g", 0.1497, 0.6606, 0.4936], ["O", "8g", 0.177, 0.7859, 0.9957]], "relaxed_in": "r²SCAN", "starting_structure": "a guess, made by putting other elements into another crystal's structure, and relaxing or resizing it with learned potentials"}, "ground_state": {"method": "r²SCAN", "program": "dft", "energy_above_hull_meV_per_atom": 0, "magnetic_order": "none"}, "notes_on_the_results": {"notes": ["Its lines under 50 cm⁻¹ aren't counted among the strongest, in the shares or in the efficiencies. They lie close to the laser's own line, and their areas go nearly as the inverse square of an unsure frequency. As calculated, and in percent of the strongest line above 50 cm⁻¹, the area is under 1 at 36 cm⁻¹.", "For the three strongest lines above 50 cm⁻¹, the sites with at least 15% of the kinetic energy are: Ta2 (52%) and Ta3 (43%) in the E line at 102 cm⁻¹; O7 (47%) and O2 (40%) in the A line at 649 cm⁻¹; O6 (30%), O5 (24%) and O7 (20%) in the E line at 665 cm⁻¹. An element's sites are numbered in the structure's order."]}, "run_times": {"this_property": ["r²SCAN DFPT Γ-point phonons, permittivity and Born charges with their ground state (35 atoms, 24 k-points, further k-points of its own for the field's response): 2.2 min on 16 vCPUs (AMD EPYC).", "r²SCAN DFPT Raman tensors and χ⁽²⁾ with their ground state (35 atoms, 10 k-points, 40-point k-mesh for the density and further k-points of its own for the field's response): 4.8 min on 16 vCPUs (AMD EPYC).", "Together these used 1.9 vCPU-hours."]}}